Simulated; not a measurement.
{"material": "P2₁/m Ta₂Se₃(10-1) on F-43m InSb(100)", "family": "metals on semiconductors and insulators", "design": {"substrate": "InSb", "film": "Ta2Se3", "fit": 1}, "method": "One abrupt interface between two stoichiometric slabs in vacuum, at 0 K, with the film strained to the substrate. Indices are on the axes of each space group's standard setting. Each crystal was relaxed beforehand in r²SCAN+rVV10 in VASP. The learned potential PET-MAD ranked its faces and endings, and with D3 chose the arrangement, and but for magnetic metals and some other magnets set the film's thinning and inner displacements and each slab's far face, which DFT holds as they are. r²SCAN+rVV10 in our DFT code (PAW, 480 eV, dipole correction) relaxed up to 6 Å on each side of the interface, and the same atoms of each slab alone, for up to three pairs of endings. The values are those of the pair with the highest work of separation less the cost of its two cuts, which is the potential's less what the bare slabs gain in DFT. Band edges are those of the unstrained bulk crystals in HSE06, plus any spin–orbit shift from r²SCAN in VASP, lined up by the atoms' potentials in each slab's middle, and followed to the interface along any field there.", "check_against_measurements": {"summary": "The barriers were compared with published measurements on 249 pairs, whatever face was measured and with a pair's two barriers related by its measured gap, and were 0.45 eV off for electrons and 0.53 for holes (root mean square), with the largest misses on wide gaps. Their differences between two substrates under one metal beat predicting none, though for electrons only narrowly without the gaps of over 5 eV, but those between two metals on one substrate didn't: they were 0.44 eV off against 0.38, though 70% of those measured at 0.2 eV or more had the right sign. The works were compared with those of 62 pairs, mostly from liquid drops on ceramics or glass and then raised by 28% (the median by which the solid metals' calculated surface energies exceed their liquids' measured surface tensions), and were 0.76 J/m² too high on average, most of all on nitrides, SiC and diamond, and their differences were worse than predicting none (1.04 against 0.54 J/m²). The dipole is unchecked. Where two metals' barriers were calculated to differ by 0.65 eV or more, the measured difference was typically a third of that, so a ranking of metals is the calculation's, and may not hold in real contacts. The 25 electron barriers that were calculated at 0.6 eV or less, with 1.5 eV or more for holes, were 0.5 eV too low on average. About a fifth of the library was added after this comparison: most of its magnets, ordered alloys and semimetals, every crystal of over 24 atoms, and those with Pr, Nd or a noble gas. Eleven electron barriers with those metals, seven of them Cr's, were then 0.77 eV off, or 0.43 without Cr on BN, which was 2.2 eV too low. Three more were stopped unfinished.", "properties": {"electron barrier": {"bar": "missed, with an error in a change of substrate of 0.63 eV, against a bar of 0.40 and 1.31 for predicting no change", "least_change_taken_as_resolved": "0.65 eV"}, "hole barrier": {"bar": "missed, with an error in a change of substrate of 0.80 eV, against a bar of 0.40 and 1.71 for predicting no change", "least_change_taken_as_resolved": "0.8 eV"}}, "failed": {"a barrier's change between two metals on one substrate": "an error of 0.44 eV, against a bar of 0.40 and 0.38 for predicting no change", "work of separation": "an error in a change of 1.04 J/m², against a bar of 0.45 and 0.54 for predicting no change"}}, "known_limit": "Against measurements of liquid metals on crystals with a gap, this method's works of separation did worse than predicting no change. They are those of ideal, clean faces, and can be many times the measured ones, above all on diamond, SiC and nitrides. Our DFT code often warns that a k-mesh, which is shifted off Γ, lacks the crystal's symmetry. For 107 bulk crystals with that warning, the HSE06 gaps were within 0.1 eV of VASP's. Its effect on the slabs is untested.", "warnings": ["Nothing tests how far the two crystals would react in time, or whether this interface could be grown. Other faces, endings or oxygen contents can give very different values."], "caution": "Some of these results are doubtful; see the notes after them.", "substrate": {"formula": "InSb", "space_group": "F-43m", "lattice_lengths_A": [6.528, 6.528, 6.528], "face": "(100)", "cells_in_the_ending": 2, "outer_planes_before_relaxing": "In, Sb₂ at 1.6 Å", "on_the_relaxed_bare_face": "each element's outermost atom lies at a depth of 0.0 Å for In and 0.1 Å for Sb", "hse06_gap_eV": 0.09, "r2scan_rvv10_gap_without_spin_orbit_coupling_eV": 0.09, "spin_orbit_coupling_included": true, "bare_ionisation_energy_eV": 4.38, "bare_electron_affinity_eV": 4.29}, "film": {"formula": "Ta2Se3", "space_group": "P2_1/m", "lattice_lengths_A": [6.552, 3.415, 9.216], "face": "(10-1)", "cells_in_the_ending": 1, "outer_planes_before_relaxing": "Se₂, Se at 0.5 Å, Ta at 0.8 Å, Ta₂ at 1.8 Å", "on_the_relaxed_bare_face": "each element's outermost atom lies at a depth of 0.0 Å for Se and 1.0 Å for Ta", "note": "The lattice lengths are the unstrained crystal's, and the bare levels the strained film's.", "bare_work_function_eV": 4.63}, "fit": "4 cells of Ta₂Se₃(10-1) on 6 of InSb(100), with [010] along [001], in 127.8 Å² and 164 atoms; the film is strained by −1.2% and −4.4% in the plane and +2.1% along its normal", "values": {"electron_barrier_eV": 0.2, "hole_barrier_eV": -0.11, "work_of_separation_J_per_m2": 0.35, "shortest_distance_across_A": 2.9, "interface_dipole_eV": 0.14}, "standard_errors": {"electron_barrier_eV": 0.2, "hole_barrier_eV": 0.2, "interface_dipole_eV": 0.2}, "definitions": {"electron_barrier_eV": "The substrate's conduction edge less the Fermi level.", "hole_barrier_eV": "The Fermi level less the substrate's valence edge.", "work_of_separation_J_per_m2": "The energy to part the interface into two relaxed slabs, with the film still strained.", "shortest_distance_across_A": "The shortest distance between an atom of the substrate and one of the film.", "interface_dipole_eV": "How far joining raises the film's levels against the substrate's, from where a common vacuum level puts them.", "standard_errors": "Rough allowances for tied endings, a field in a slab, charge in r²SCAN's bands or a semimetal's gap on the k-mesh. They aren't statistical, and leave out the method's own error."}, "search": ["the learned potential PET-MAD, with D3's dispersion, relaxed 32 placings of 2 pairs of endings, and has a work of separation of 0.44 J/m² for this one", "InSb(100) is made neutral by a partly filled outer plane, and ends, before relaxing and in 2 cells of its face, in In, Sb₂ at 1.6 Å", "Ta₂Se₃ ends, before relaxing and in one cell of its face, in Se₂, Se at 0.5 Å, Ta at 0.8 Å, Ta₂ at 1.8 Å"], "other_endings": ["in the same DFT with InSb ending in Sb, In₂ at 1.6 Å, which ranks 0.22 J/m² behind: electron barrier −0.25 eV, hole barrier 0.34 eV, dipole +0.57 eV and work of separation 0.42 J/m², with a bare ionisation energy of 4.39 eV for InSb and Se–In nearest across (its joined cell's furthest atom, of Sb, moved 2.55 Å; less sure, for charge in r²SCAN's own bands, a negative barrier, a rearranged joined cell and a rearranged bare slab)"], "bonding": "shortest distance across 2.90 Å (Se–In, the film's atom first); contacts within 1.17 times their covalent radii and 0.7 Å of both atoms' shortest: Se–In 2.3 per nm² at 2.90–3.05 Å", "structure": {"cell_A": [[4.616, 4.616, 0.0], [-13.847, 13.847, 0.0], [0.0, 0.0, 46.08]], "symbols": "In Sb Sb In In Sb Sb In In Sb Sb In In Sb Sb In In Sb Sb In In Sb Sb In In Sb Sb In In Sb Sb In In Sb Sb In In Sb Sb In In Sb Sb In In Sb Sb In In Sb Sb In In Sb Sb In In Sb Sb In In Sb Sb In In Sb Sb In In Sb Sb In In Sb Sb In In Sb Sb In In Sb Sb In Se Se Se Ta Ta Ta Ta Se Se Se Se Se Se Ta Ta Ta Ta Se Se Se Se Se Se Ta Ta Ta Ta Se Se Se Se Se Se Ta Ta Ta Ta Se Se Se Se Se Se Ta Ta Ta Ta Se Se Se Se Se Se Ta Ta Ta Ta Se Se Se Se Se Se Ta Ta Ta Ta Se Se Se Se Se Se Ta Ta Ta Ta Se Se Se", "substrate_atoms": 84, "positions_from_the_learned_potential_A": [[-2.29, 6.9, 6.88], [-0.36, 2.31, 6.85], [0.4, 6.92, 6.85], [-13.84, 13.85, 8.55], [0.0, 4.61, 8.55], [2.31, 4.6, 10.2], [-2.3, 4.63, 10.21], [-2.31, 6.92, 11.82], [-2.31, 2.31, 11.82], [0.0, 2.31, 13.45], [0.0, 6.92, 13.45], [-13.85, 13.85, 15.08], [0.0, 4.62, 15.08], [2.31, 4.62, 16.72], [-2.31, 4.62, 16.72], [2.31, 2.31, 18.35], [2.31, 6.92, 18.35], [-0.0, 2.31, 19.98], [0.0, 6.92, 19.98], [-13.85, 13.85, 21.61], [0.0, 4.62, 21.61], [2.28, 4.65, 23.22], [-2.29, 4.64, 23.22], [2.31, 2.31, 24.81], [2.26, 6.97, 24.89], [-0.0, 1.85, 26.44], [-0.02, 7.27, 26.67], [0.05, 4.54, 26.81], [-6.9, 11.52, 6.88], [-4.98, 6.92, 6.85], [-4.21, 11.54, 6.85], [-4.61, 4.61, 8.55], [-4.61, 9.23, 8.55], [-2.3, 9.22, 10.2], [-6.92, 9.24, 10.21], [-6.92, 11.54, 11.82], [-6.92, 6.92, 11.82], [-4.62, 6.92, 13.45], [-4.62, 11.54, 13.45], [-0.0, 9.23, 15.08], [-4.62, 9.23, 15.08], [-2.31, 9.23, 16.72], [-6.92, 9.23, 16.72], [-2.31, 6.92, 18.35], [-2.31, 11.54, 18.35], [-4.62, 6.92, 19.98], [-4.62, 11.54, 19.98], [-0.0, 9.23, 21.61], [-4.62, 9.23, 21.61], [-2.31, 9.24, 23.22], [-6.92, 9.23, 23.24], [-2.29, 6.94, 24.89], [-6.9, 6.92, 24.88], [-4.57, 6.49, 26.5], [-4.62, 11.89, 26.49], [-4.59, 9.19, 27.02], [-11.52, 16.13, 6.88], [-9.59, 11.54, 6.85], [-8.83, 16.15, 6.85], [-9.23, 9.23, 8.55], [-9.23, 13.84, 8.55], [-6.92, 13.83, 10.2], [-11.53, 13.86, 10.21], [-11.54, 16.15, 11.82], [-11.54, 11.54, 11.82], [-9.23, 11.54, 13.45], [-9.23, 16.15, 13.45], [-9.23, 9.23, 15.08], [-9.23, 13.85, 15.08], [-6.92, 13.85, 16.72], [-11.54, 13.85, 16.72], [-6.92, 11.54, 18.35], [-6.92, 16.15, 18.35], [-9.23, 11.54, 19.98], [-9.23, 16.15, 19.98], [-9.23, 9.23, 21.61], [-9.23, 13.85, 21.61], [-6.94, 13.84, 23.23], [-11.51, 13.83, 23.21], [-6.95, 11.53, 24.9], [-6.92, 16.14, 24.88], [-9.27, 11.26, 26.66], [-9.24, 16.65, 26.47], [-9.29, 13.98, 26.95], [2.71, 4.19, 39.17], [1.65, 7.56, 39.23], [-1.58, 8.48, 38.77], [-1.75, 10.96, 38.27], [2.95, 6.24, 37.48], [0.05, 6.85, 37.35], [-2.15, 9.05, 36.22], [-2.37, 11.58, 35.9], [1.37, 5.53, 35.65], [0.39, 8.81, 35.52], [-2.26, 9.15, 33.18], [3.69, 5.52, 33.12], [0.5, 6.41, 32.75], [0.28, 8.92, 32.47], [-6.45, 6.59, 31.4], [2.13, 4.84, 31.27], [-0.13, 7.06, 30.35], [-4.91, 4.94, 29.96], [-3.48, 10.37, 29.62], [-2.24, 2.24, 29.54], [-4.21, 11.11, 39.17], [-5.28, 14.48, 39.23], [-8.51, 15.41, 38.77], [-8.68, 17.89, 38.27], [-3.97, 13.17, 37.48], [-6.88, 13.77, 37.35], [-9.07, 15.97, 36.22], [4.55, 4.66, 35.9], [-5.55, 12.45, 35.65], [-6.53, 15.74, 35.52], [-9.17, 16.07, 33.23], [-3.25, 12.44, 33.1], [-6.43, 13.33, 32.81], [-6.64, 15.85, 32.48], [-8.88, 18.02, 31.39], [-4.83, 11.73, 31.27], [-7.03, 13.93, 30.44], [-7.24, 16.41, 29.95], [3.37, 3.52, 29.5], [-4.57, 13.75, 29.61], [0.4, 1.88, 39.17], [-0.66, 5.25, 39.23], [-3.89, 6.17, 38.77], [-4.06, 8.65, 38.27], [0.65, 3.94, 37.48], [-2.26, 4.54, 37.35], [-4.46, 6.74, 36.22], [-4.68, 9.27, 35.9], [-0.94, 3.22, 35.65], [-1.92, 6.51, 35.52], [-4.54, 6.82, 33.26], [1.36, 3.23, 33.07], [-1.81, 4.09, 32.8], [-2.01, 6.62, 32.47], [-4.32, 8.73, 31.41], [-0.23, 2.46, 31.27], [-2.44, 4.7, 30.42], [-2.63, 7.18, 29.95], [-5.9, 8.2, 29.46], [0.05, 4.53, 29.64], [-6.52, 8.8, 39.17], [-7.59, 12.18, 39.23], [-10.81, 13.1, 38.77], [-10.99, 15.58, 38.27], [-6.28, 10.86, 37.48], [-9.18, 11.46, 37.35], [-11.38, 13.67, 36.22], [2.24, 2.35, 35.9], [-7.86, 10.14, 35.65], [-8.84, 13.43, 35.52], [-11.48, 13.77, 33.2], [-5.56, 10.14, 33.1], [-8.74, 11.02, 32.79], [-8.95, 13.53, 32.48], [-11.12, 15.78, 31.4], [-7.16, 9.43, 31.28], [-9.36, 11.62, 30.39], [-9.53, 14.13, 29.95], [1.12, 1.17, 29.55], [-6.87, 11.47, 29.56]], "relaxed_positions_A": [[-2.29, 6.9, 6.88], [-0.36, 2.31, 6.85], [0.4, 6.92, 6.85], [-13.84, 13.85, 8.55], [0.0, 4.61, 8.55], [2.31, 4.6, 10.2], [-2.3, 4.63, 10.21], [-2.31, 6.92, 11.82], [-2.31, 2.31, 11.82], [0.0, 2.31, 13.45], [0.0, 6.92, 13.45], [-13.85, 13.85, 15.08], [0.0, 4.62, 15.08], [2.31, 4.62, 16.72], [-2.31, 4.62, 16.72], [2.31, 2.31, 18.35], [2.31, 6.92, 18.35], [0.0, 2.31, 19.98], [0.0, 6.92, 19.98], [-13.85, 13.85, 21.61], [0.0, 4.62, 21.61], [2.28, 4.66, 23.22], [-2.29, 4.64, 23.22], [2.3, 2.32, 24.8], [2.24, 6.98, 24.89], [-0.01, 1.85, 26.45], [-0.04, 7.27, 26.69], [0.03, 4.54, 26.78], [-6.9, 11.52, 6.88], [-4.98, 6.92, 6.85], [-4.21, 11.54, 6.85], [-4.61, 4.61, 8.55], [-4.61, 9.23, 8.55], [-2.3, 9.22, 10.2], [-6.92, 9.24, 10.21], [-6.92, 11.54, 11.82], [-6.92, 6.92, 11.82], [-4.62, 6.92, 13.45], [-4.62, 11.54, 13.45], [0.0, 9.23, 15.08], [-4.62, 9.23, 15.08], [-2.31, 9.23, 16.72], [-6.92, 9.23, 16.72], [-2.31, 6.92, 18.35], [-2.31, 11.54, 18.35], [-4.62, 6.92, 19.98], [-4.62, 11.54, 19.98], [0.0, 9.23, 21.61], [-4.62, 9.23, 21.61], [-2.31, 9.24, 23.23], [-6.92, 9.23, 23.24], [-2.29, 6.95, 24.87], [-6.89, 6.92, 24.89], [-4.55, 6.55, 26.55], [-4.64, 11.95, 26.46], [-4.58, 9.26, 27.03], [-11.52, 16.13, 6.88], [-9.59, 11.54, 6.85], [-8.83, 16.15, 6.85], [-9.23, 9.23, 8.55], [-9.23, 13.84, 8.55], [-6.92, 13.83, 10.2], [-11.53, 13.86, 10.21], [-11.54, 16.15, 11.82], [-11.54, 11.54, 11.82], [-9.23, 11.54, 13.45], [-9.23, 16.15, 13.45], [-9.23, 9.23, 15.08], [-9.23, 13.85, 15.08], [-6.92, 13.85, 16.72], [-11.54, 13.85, 16.72], [-6.92, 11.54, 18.35], [-6.92, 16.15, 18.35], [-9.23, 11.54, 19.98], [-9.23, 16.15, 19.98], [-9.23, 9.23, 21.61], [-9.23, 13.85, 21.61], [-6.94, 13.83, 23.22], [-11.52, 13.83, 23.22], [-6.96, 11.53, 24.88], [-6.92, 16.13, 24.86], [-9.28, 11.26, 26.67], [-9.23, 16.65, 26.49], [-9.34, 13.98, 26.83], [2.76, 4.14, 39.31], [1.69, 7.52, 39.36], [-1.54, 8.44, 38.9], [-1.71, 10.92, 38.4], [3.0, 6.2, 37.62], [0.09, 6.81, 37.48], [-2.11, 9.01, 36.35], [-2.33, 11.54, 36.04], [1.42, 5.48, 35.78], [0.44, 8.77, 35.65], [-2.24, 9.14, 33.31], [3.7, 5.52, 33.21], [0.51, 6.4, 32.89], [0.29, 8.92, 32.58], [-6.48, 6.57, 31.49], [2.13, 4.82, 31.36], [-0.09, 7.02, 30.49], [-4.89, 4.9, 30.07], [-3.48, 10.37, 29.65], [-2.23, 2.25, 29.6], [-4.17, 11.07, 39.31], [-5.23, 14.44, 39.36], [-8.46, 15.36, 38.9], [-8.63, 17.84, 38.4], [-3.92, 13.13, 37.62], [-6.83, 13.73, 37.48], [-9.03, 15.93, 36.35], [4.6, 4.61, 36.04], [-5.51, 12.41, 35.78], [-6.49, 15.69, 35.65], [-9.16, 16.06, 33.34], [-3.24, 12.44, 33.19], [-6.42, 13.32, 32.94], [-6.63, 15.84, 32.58], [-8.86, 18.04, 31.49], [-4.82, 11.68, 31.35], [-6.99, 13.9, 30.56], [-7.21, 16.4, 30.05], [3.39, 3.51, 29.6], [-4.56, 13.73, 29.65], [0.45, 1.84, 39.31], [-0.62, 5.21, 39.36], [-3.85, 6.13, 38.9], [-4.02, 8.61, 38.4], [0.69, 3.89, 37.62], [-2.22, 4.5, 37.48], [-4.41, 6.7, 36.35], [-4.64, 9.23, 36.04], [-0.89, 3.18, 35.78], [-1.87, 6.46, 35.65], [-4.54, 6.83, 33.36], [1.38, 3.22, 33.18], [-1.8, 4.09, 32.93], [-2.02, 6.61, 32.57], [-4.29, 8.75, 31.5], [-0.2, 2.45, 31.35], [-2.4, 4.67, 30.55], [-2.6, 7.17, 30.05], [-5.88, 8.17, 29.57], [0.06, 4.52, 29.68], [-6.47, 8.76, 39.31], [-7.54, 12.13, 39.36], [-10.77, 13.06, 38.9], [-10.94, 15.54, 38.4], [-6.23, 10.82, 37.62], [-9.14, 11.42, 37.48], [-11.34, 13.62, 36.35], [2.29, 2.31, 36.04], [-7.82, 10.1, 35.78], [-8.79, 13.39, 35.65], [-11.47, 13.75, 33.33], [-5.54, 10.13, 33.21], [-8.73, 11.01, 32.91], [-8.94, 13.53, 32.58], [-11.12, 15.76, 31.49], [-7.12, 9.43, 31.36], [-9.33, 11.59, 30.51], [-9.5, 14.1, 30.04], [1.13, 1.16, 29.62], [-6.86, 11.47, 29.61]], "largest_force_eV_per_A": 0.06}, "notes_on_the_results": {"warnings": ["InSb's bare levels, and so the dipole, are those of its partly filled plane, and may be far from a real surface's. So may the line-up, where the crystals hardly bond.", "r²SCAN inverts InSb's bands, at least with spin–orbit coupling, so its shifts are those of its p and s levels at Γ, which were told apart once beforehand. Its edges are less sure for that.", "The Fermi level has reached r²SCAN's own valence band, whose carriers hold it back, so the barriers are less sure. The edges are read just behind the relaxed atoms.", "A negative barrier's size isn't reliable, since the edges were corrected after the charge had settled, and the k-mesh misses the band's extremum. It means that there is little or no barrier, and that the other is about the gap.", "The joined cell has rearranged, moving an atom of In in InSb by 1.4 Å, and another search could end elsewhere.", "Alone, the slab of InSb has rearranged, moving an atom of In by 1.4 Å, much as in the joined cell. Its bare levels are that slab's, and the work is measured against it."]}, "run_times": ["structure search with the learned potential PET-MAD and D3 (164 atoms): 311 s on 16 vCPUs (AMD EPYC).", "r²SCAN+rVV10 potentials and edges of a bulk crystal in our DFT code (2 atoms): 5 s on 16 vCPUs (AMD EPYC).", "HSE06 band edges of a bulk crystal in our DFT code (2 atoms): 6 s on 16 vCPUs (AMD EPYC).", "r²SCAN+rVV10 relaxation of a slab in our DFT code, 5 runs (80 to 164 atoms): 443 to 2,172 s each on 16 vCPUs (Intel Xeon).", "r²SCAN+rVV10 single point of a slab in our DFT code, 2 runs (164 atoms): 248 to 719 s each on 60 vCPUs (AMD EPYC, Intel Xeon).", "r²SCAN+rVV10 single point of a slab in our DFT code, 3 runs (80 to 84 atoms): 177 to 239 s each on 16 vCPUs (Intel Xeon)."]}